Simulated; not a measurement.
{"formula": "AuGaCr4S8", "space_group": "F-43m", "property": "Bader charges", "method": {"name": "r²SCAN, with Bader's analysis of the density", "program": "our DFT code", "known_error": "In our tests on over 100 crystals, our DFT code's and VASP's mean charges of an element differed by 0.01 e in the median, and by about 0.3 e at most, in perchlorates, where our DFT code's match a calculation with all the electrons."}, "notes": ["Sites are numbered by element in the order of the structure's list, and are given only where an element's atoms differ by 0.05 e or more.", "A Bader charge is not an oxidation state: in a salt it's usually smaller, and in an alloy it also counts how the atoms share the space.", "Our own script averages the atoms' charges, and gives any maximum of the density on a bond between two like atoms of a non-metal or metalloid to those atoms.", "The values leave out spin–orbit coupling.", "The remaining notes are on the crystal's structure and ground state.", "r²SCAN can choose the wrong magnetic order, or give one to a crystal that really has none."], "caution": "The crystal's structure or ground state is in some doubt; see the notes after the results.", "structure": {"cell": {"a": 10.072}, "sites": [["Au", "4a", 0, 0, 0], ["Ga", "4c", 0.25, 0.25, 0.25], ["Cr", "16e", 0.6279, 0.6279, 0.6279], ["S", "16e", 0.3829, 0.3829, 0.3829], ["S", "16e", 0.8615, 0.8615, 0.8615]], "relaxed_in": "r²SCAN", "starting_structure": "a guess, made by putting other elements into another crystal's structure, and relaxing or resizing it with learned potentials"}, "values": {"mean_charges_e": {"Au": 0.24, "Ga": 1.33, "Cr": 1.4, "S": -0.9}, "charges_of_unlike_sites_e": {"S1": -0.99, "S2": -0.8}, "mean_basin_volumes_Å3": {"Au": 23.5, "Ga": 13.1, "Cr": 9.7, "S": 22.5}}, "ground_state": {"method": "r²SCAN", "program": "our DFT code", "energy_above_hull_meV_per_atom": 7, "magnetic_order": "antiferromagnetic"}, "notes_on_the_results": {"notes": ["The remaining notes are on the crystal's structure and ground state.", "In its magnetic order, a distortion strains the crystal by up to 0.3%, which is averaged out in the structure that is given.", "Without a U, the gap in r²SCAN of a compound with moments on an open d shell can be several times too narrow."]}, "run_times": {"this_property": ["Our DFT code, r²SCAN single point with Bader charges (28 atoms, 108 k-points, spin-polarised): 66 s on 16 vCPUs (AMD EPYC)."]}}